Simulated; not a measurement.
{"formula": "Ni5GaTe2", "space_group": "I4/mmm", "property": "Bader charges", "method": {"name": "r²SCAN+rVV10, with Bader's analysis of the density", "program": "our DFT code", "known_error": "In our tests on over 100 crystals, our DFT code's and VASP's mean charges of an element differed by 0.01 e in the median, and by about 0.3 e at most, in perchlorates, where our DFT code's match a calculation with all the electrons."}, "notes": ["Sites are numbered by element in the order of the structure's list, and are given only where an element's atoms differ by 0.05 e or more.", "A Bader charge is not an oxidation state: in a salt it's usually smaller, and in an alloy it also counts how the atoms share the space.", "Our own script averages the atoms' charges, and gives any maximum of the density on a bond between two like atoms of a non-metal or metalloid to those atoms.", "Electrons between the atoms, as in an electride, count as an atom's unless the density has a maximum there.", "The values leave out spin–orbit coupling."], "caution": "The crystal's structure or ground state is in some doubt; see the notes after the results.", "structure": {"cell": {"a": 3.644, "c": 19.439}, "sites": [["Ni", "2a", 0, 0, 0], ["Ni", "8g", 0, 0.5, 0.086], ["Ga", "2b", 0, 0, 0.5], ["Te", "4e", 0, 0, 0.1725]], "relaxed_in": "r²SCAN+rVV10", "starting_structure": "a guess, made by putting other elements into another crystal's structure, and relaxing or resizing it with learned potentials"}, "values": {"mean_charges_e": {"Ni": -0.08, "Ga": 0.44, "Te": -0.03}, "charges_of_unlike_sites_e": {"Ni1": -0.13, "Ni2": -0.06}, "mean_basin_volumes_Å3": {"Ni": 11.7, "Ga": 11.1, "Te": 29.8}}, "ground_state": {"method": "r²SCAN+rVV10", "program": "our DFT code", "energy_above_hull_meV_per_atom": 0, "magnetic_order": "antiferromagnetic", "kind_of_order_is_decided_in_this_method": false}, "notes_on_the_results": {"notes": ["The remaining notes are on the crystal's structure and ground state.", "The magnetic order is undecided, since the lowest states are too close to rank with confidence. Only some starts reach its moments, and DFT often gives such a metal moments that the real one lacks, so this one's may not be real."]}, "run_times": {"this_property": ["Our DFT code, r²SCAN+rVV10 single point with Bader charges (8 atoms, 675 k-points, spin-polarised): 57 s on 16 vCPUs (AMD EPYC)."]}}